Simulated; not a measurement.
{"material": "I4₁/a AgTcO₄(112) on P2/c InTaO₄(010)", "family": "junctions of semiconductors and insulators", "design": {"substrate": "InTaO4", "film": "AgTcO4", "fit": 1}, "method": "One abrupt interface between two stoichiometric slabs in vacuum, at 0 K, with the film strained to the substrate. Indices are on the axes of each space group's standard setting. Each crystal was relaxed beforehand in r²SCAN+rVV10 in VASP. The learned potential PET-MAD ranked its faces and endings, and with D3 chose the arrangement, and but for magnetic metals and some other magnets set the film's thinning and inner displacements and each slab's far face, which DFT holds as they are. r²SCAN+rVV10 in our DFT code (PAW, 480 eV, dipole correction) relaxed up to 6 Å on each side of the interface, and the same atoms of each slab alone, for up to three pairs of endings. The values are those of the pair with the highest work of separation less the cost of its two cuts, which is the potential's less what the bare slabs gain in DFT. Band edges are those of the unstrained bulk crystals in HSE06, plus any spin–orbit shift from r²SCAN in VASP, lined up by the atoms' potentials in each slab's middle, and followed to the interface along any field there.", "check_against_measurements": {"summary": "The valence offsets were compared with published measurements on 103 pairs, whatever face was measured, and the conduction offsets on 40, many of them derived from measured gaps. They were 0.91 and 0.93 eV off (root mean square). Half of the valence offsets were within 0.38 eV, but 19 missed by over 1 eV, and the worst by 3.9 eV. Sorted afterwards, those with a face that is said to be made neutral by a partly filled plane, or with a warning of a field, did no better than predicting no change, and those with a gap of over 6 eV were about 1.2 eV off. The work and the dipole are unchecked. About a fifth of the library was added after this comparison: most of its magnets, ordered alloys and semimetals, every crystal of over 24 atoms, and those with Pr, Nd or a noble gas.", "properties": {"valence offset": {"bar": "missed, with a mean error in a change of 0.92 eV, against a bar of 0.35 and 1.76 for predicting no change", "least_change_taken_as_resolved": "0.95 eV"}, "conduction offset": {"bar": "missed, with a mean error in a change of 0.70 eV, against a bar of 0.35 and 1.42 for predicting no change", "least_change_taken_as_resolved": "0.95 eV"}}}, "known_limit": "Our DFT code often warns that a k-mesh, which is shifted off Γ, lacks the crystal's symmetry. For 107 bulk crystals with that warning, the HSE06 gaps were within 0.1 eV of VASP's. Its effect on the slabs is untested.", "warnings": ["Nothing tests how far the two crystals would react in time, or whether this interface could be grown. Other faces, endings or oxygen contents can give very different values."], "caution": "Some of these results are doubtful; see the notes after them.", "substrate": {"formula": "InTaO4", "space_group": "P2/c", "lattice_lengths_A": [4.837, 5.782, 5.162], "face": "(010)", "cells_in_the_ending": 1, "outer_planes_before_relaxing": "O₂, In at 0.3 Å, Ta at 1.2 Å, O₂ at 1.6 Å", "on_the_relaxed_bare_face": "each element's outermost atom lies at a depth of 0.0 Å for O, 0.5 Å for In and 1.1 Å for Ta", "hse06_gap_eV": 5.36, "r2scan_rvv10_gap_without_spin_orbit_coupling_eV": 4.31, "spin_orbit_coupling_included": true, "bare_ionisation_energy_eV": 8.05, "bare_electron_affinity_eV": 2.7}, "film": {"formula": "AgTcO4", "space_group": "I4_1/a", "lattice_lengths_A": [5.227, 5.227, 11.446], "face": "(112)", "cells_in_the_ending": 1, "outer_planes_before_relaxing": "O, O₂ at 1.0 Å, Ag₂Tc₂O at 1.6 Å, O at 1.9 Å (the cut goes through a plane of O₂, and leaves it partly filled, with O)", "on_the_relaxed_bare_face": "each element's outermost atom lies at a depth of 0.0 Å for O, 1.6 Å for Tc and 1.9 Å for Ag", "note": "The lattice lengths are the unstrained crystal's, and the bare levels the strained film's.", "hse06_gap_eV": 2.52, "r2scan_rvv10_gap_without_spin_orbit_coupling_eV": 1.58, "spin_orbit_coupling_included": true, "bare_ionisation_energy_eV": 7.96, "bare_electron_affinity_eV": 5.44}, "fit": "1 cell of AgTcO₄(112) on 2 of InTaO₄(010), with [11-1] along [101], in 49.9 Å² and 192 atoms; the film is strained by +4.0% and −4.7% in the plane and +0.6% along its normal", "values": {"valence_offset_eV": 0.34, "conduction_offset_eV": -2.51, "work_of_separation_J_per_m2": 0.7, "shortest_distance_across_A": 2.19, "interface_dipole_eV": 0.24, "alignment": "straddling (type I), with the lower conduction edge in AgTcO₄ and the higher valence edge in AgTcO₄"}, "standard_errors": {}, "definitions": {"valence_offset_eV": "The film's valence edge less the substrate's.", "conduction_offset_eV": "The film's conduction edge less the substrate's.", "work_of_separation_J_per_m2": "The energy to part the interface into two relaxed slabs, with the film still strained.", "shortest_distance_across_A": "The shortest distance between an atom of the substrate and one of the film.", "interface_dipole_eV": "How far joining raises the film's levels against the substrate's, from where a common vacuum level puts them."}, "search": ["the learned potential PET-MAD, with D3's dispersion, relaxed 32 placings, and has a work of separation of 0.71 J/m² for this one", "InTaO₄ ends, before relaxing and in one cell of its face, in O₂, In at 0.3 Å, Ta at 1.2 Å, O₂ at 1.6 Å", "AgTcO₄ ends, before relaxing and in one cell of its face, in O, O₂ at 1.0 Å, Ag₂Tc₂O at 1.6 Å, O at 1.9 Å (the cut goes through a plane of O₂, and leaves it partly filled, with O)"], "other_endings": [], "bonding": "shortest distance across 2.19 Å (O–In, the film's atom first); contacts within 1.17 times their covalent radii and 0.7 Å of both atoms' shortest: O–In 2.0 per nm² at 2.19 Å, Ag–O 4.0 per nm² at 2.36–2.46 Å", "structure": {"cell_A": [[-4.718, 5.161, 0.0], [-4.957, -5.161, 0.0], [0.0, 0.0, 61.44]], "symbols": "O O In Ta O O O O Ta In O O O O In Ta O O O O Ta In O O O O In Ta O O O O Ta In O O O O In Ta O O O O Ta In O O O O In Ta O O O O Ta In O O O O In Ta O O O O Ta In O O O O In Ta O O O O Ta In O O O O In Ta O O O O Ta In O O O O O O Ag Ag Tc Tc O O O O O O O O Ag Ag Tc Tc O O O O O O O O Ag Ag Tc Tc O O O O O O O O Ag Ag Tc Tc O O O O O O O O Ag Ag Tc Tc O O O O O O O O Ag Ag Tc Tc O O O O O O O O Ag Ag Tc Tc O O O O O O O O Ag Ag Tc Tc O O O O", "substrate_atoms": 96, "positions_from_the_learned_potential_A": [[-3.53, 2.28, 6.65], [-1.25, 0.31, 6.65], [-4.75, 3.88, 7.19], [-2.39, 1.29, 7.77], [-8.32, -0.27, 8.29], [-6.25, -2.31, 8.29], [-1.37, 0.31, 9.44], [-3.41, 2.28, 9.44], [-7.29, -1.29, 9.88], [-4.81, 1.29, 10.69], [-6.05, -2.07, 11.06], [-8.52, -0.51, 11.06], [-3.63, 2.07, 12.42], [-1.15, 0.51, 12.42], [-4.75, 3.87, 12.76], [-2.39, 1.29, 13.62], [-8.3, -0.33, 14.03], [-6.27, -2.25, 14.03], [-1.37, 0.33, 15.21], [-3.41, 2.25, 15.21], [-7.29, -1.29, 15.62], [-4.81, 1.29, 16.48], [-6.05, -2.07, 16.82], [-8.52, -0.51, 16.82], [-3.63, 2.07, 18.2], [-1.15, 0.51, 18.2], [-4.75, 3.87, 18.54], [-2.39, 1.29, 19.4], [-8.3, -0.33, 19.81], [-6.27, -2.25, 19.81], [-1.37, 0.33, 20.99], [-3.41, 2.25, 20.99], [-7.29, -1.29, 21.41], [-4.81, 1.29, 22.27], [-6.05, -2.07, 22.61], [-8.52, -0.51, 22.61], [-3.63, 2.06, 23.97], [-1.16, 0.49, 23.94], [-4.74, 3.87, 24.33], [-2.38, 1.27, 25.14], [-8.31, -0.31, 25.6], [-6.27, -2.28, 25.54], [-1.3, 0.28, 26.69], [-3.4, 2.27, 26.73], [-7.23, -1.34, 27.2], [-4.8, 1.27, 27.86], [-6.09, -2.3, 28.29], [-8.41, -0.47, 28.41], [-3.65, -2.88, 6.65], [-6.09, 0.31, 6.65], [-4.87, -1.29, 7.19], [-7.23, 1.29, 7.77], [-3.48, -0.27, 8.29], [-6.13, 2.85, 8.29], [-6.21, 0.31, 9.44], [-3.53, -2.88, 9.44], [-2.45, -1.29, 9.88], [-4.93, -3.87, 10.69], [-5.93, 3.09, 11.06], [-3.69, -0.51, 11.06], [-3.75, -3.09, 12.42], [-5.99, 0.51, 12.42], [-4.87, -1.29, 12.76], [-7.23, 1.29, 13.62], [-3.47, -0.33, 14.03], [-6.15, 2.91, 14.03], [-6.21, 0.33, 15.21], [-3.53, -2.91, 15.21], [-2.45, -1.29, 15.62], [-4.93, -3.87, 16.48], [-5.93, 3.09, 16.82], [-3.69, -0.51, 16.82], [-3.75, -3.09, 18.2], [-5.99, 0.51, 18.2], [-4.87, -1.29, 18.54], [-7.23, 1.29, 19.4], [-3.47, -0.33, 19.81], [-6.15, 2.91, 19.81], [-6.21, 0.33, 20.99], [-3.53, -2.91, 20.99], [-2.45, -1.29, 21.41], [-4.93, -3.87, 22.27], [-5.93, 3.09, 22.61], [-3.69, -0.51, 22.61], [-3.76, -3.09, 23.99], [-6.0, 0.51, 23.96], [-4.86, -1.28, 24.32], [-7.23, 1.28, 25.16], [-3.46, -0.33, 25.61], [-6.14, 2.88, 25.58], [-6.16, 0.25, 26.7], [-3.47, -2.91, 26.84], [-2.4, -1.29, 27.23], [-4.89, -3.98, 27.93], [-5.87, 3.05, 28.36], [-3.43, -0.25, 28.42], [-2.76, -0.55, 54.79], [-5.01, 2.49, 53.95], [-2.3, 2.1, 53.58], [-8.26, -0.45, 53.41], [-5.15, -3.58, 52.84], [-6.28, 0.67, 52.88], [-2.79, -0.89, 53.15], [-3.64, 3.04, 53.08], [-3.09, -2.6, 52.95], [-4.08, -0.0, 52.4], [-1.29, -0.44, 52.4], [-6.26, -1.58, 51.48], [-3.98, 2.8, 51.39], [-4.25, -3.8, 50.63], [-6.23, 1.01, 50.43], [-2.55, -1.57, 50.09], [-3.97, 0.62, 49.88], [-5.13, 4.52, 49.89], [-6.49, -1.92, 49.82], [-7.56, 1.91, 49.79], [-1.84, 1.54, 49.63], [-7.81, -1.03, 49.14], [-5.05, -1.44, 49.0], [-5.15, 2.47, 48.34], [-7.82, 1.62, 48.12], [-3.19, 0.37, 47.49], [-0.44, -0.06, 47.31], [-6.42, -2.62, 46.89], [-7.85, -0.46, 46.68], [-4.26, -1.68, 46.65], [-5.4, 2.17, 46.66], [-1.76, 0.86, 46.67], [-5.69, 0.48, 46.43], [-2.0, -2.08, 46.02], [-3.97, 2.66, 45.84], [-4.3, -3.76, 45.22], [-2.01, 0.56, 44.99], [-7.06, -0.69, 44.37], [-4.31, -1.12, 44.19], [-5.33, 1.48, 43.77], [-2.04, -1.52, 43.55], [-3.17, 2.42, 43.53], [-4.55, -4.05, 43.54], [-5.63, -0.2, 43.54], [-4.6, 4.58, 43.31], [-5.87, -3.14, 42.89], [-7.83, 1.6, 42.72], [-3.21, 0.34, 42.09], [-5.88, -0.5, 41.87], [-5.97, 3.41, 41.24], [-3.22, 2.98, 41.06], [-9.2, 0.42, 40.65], [-5.91, -2.58, 40.43], [-7.04, 1.36, 40.4], [-3.46, 0.05, 40.42], [-4.54, 3.9, 40.42], [-3.75, -1.64, 40.19], [-4.78, 0.96, 39.77], [-2.03, 0.54, 39.59], [-7.08, -0.72, 38.97], [-4.79, 3.6, 38.74], [-5.12, -2.82, 38.12], [-7.09, 1.92, 37.94], [-3.39, -0.64, 37.52], [-4.82, 1.52, 37.31], [-1.23, 0.3, 37.28], [-7.32, -1.02, 37.29], [-3.69, -2.33, 37.3], [-2.66, 2.46, 37.06], [-8.64, -0.1, 36.65], [-5.89, -0.52, 36.47], [-5.99, 3.38, 35.84], [-3.93, -2.62, 35.62], [-4.01, 1.3, 34.89], [-1.27, 0.86, 34.86], [-7.19, -1.74, 34.28], [-8.63, 0.42, 34.13], [-5.05, -0.83, 34.25], [-6.2, 3.12, 34.15], [-2.54, 1.73, 34.09], [-6.55, 1.45, 33.86], [-2.8, -1.13, 33.52], [-4.77, 3.65, 33.35], [-5.07, -3.03, 32.67], [-2.69, 1.35, 32.42], [-7.89, 0.46, 31.61], [-5.07, -0.0, 32.05], [-6.01, 2.56, 31.28], [-2.86, -0.45, 30.79], [-4.23, 3.75, 30.39], [-5.49, -2.9, 31.01], [-6.28, 0.86, 31.18], [-0.85, 0.71, 30.2], [-6.81, -1.83, 30.87], [-4.08, -2.31, 30.23], [-6.01, 0.51, 29.51]], "relaxed_positions_A": [[-3.53, 2.28, 6.65], [-1.25, 0.31, 6.65], [-4.75, 3.88, 7.19], [-2.39, 1.29, 7.77], [-8.32, -0.27, 8.29], [-6.25, -2.31, 8.29], [-1.37, 0.31, 9.44], [-3.41, 2.28, 9.44], [-7.29, -1.29, 9.88], [-4.81, 1.29, 10.69], [-6.05, -2.07, 11.06], [-8.52, -0.51, 11.06], [-3.63, 2.07, 12.42], [-1.15, 0.51, 12.42], [-4.75, 3.87, 12.76], [-2.39, 1.29, 13.62], [-8.3, -0.33, 14.03], [-6.27, -2.25, 14.03], [-1.37, 0.33, 15.21], [-3.41, 2.25, 15.21], [-7.29, -1.29, 15.62], [-4.81, 1.29, 16.48], [-6.05, -2.07, 16.82], [-8.52, -0.51, 16.82], [-3.63, 2.07, 18.2], [-1.15, 0.51, 18.2], [-4.75, 3.87, 18.54], [-2.39, 1.29, 19.4], [-8.3, -0.33, 19.81], [-6.27, -2.25, 19.81], [-1.37, 0.33, 20.99], [-3.41, 2.25, 20.99], [-7.29, -1.29, 21.41], [-4.81, 1.29, 22.27], [-6.05, -2.07, 22.61], [-8.52, -0.51, 22.61], [-3.63, 2.06, 23.97], [-1.16, 0.49, 23.94], [-4.74, 3.86, 24.34], [-2.38, 1.27, 25.14], [-8.31, -0.32, 25.61], [-6.27, -2.28, 25.55], [-1.3, 0.27, 26.68], [-3.41, 2.27, 26.73], [-7.23, -1.34, 27.21], [-4.81, 1.27, 27.87], [-6.09, -2.31, 28.3], [-8.42, -0.47, 28.42], [-3.65, -2.88, 6.65], [-6.09, 0.31, 6.65], [-4.87, -1.29, 7.19], [-7.23, 1.29, 7.77], [-3.48, -0.27, 8.29], [-6.13, 2.85, 8.29], [-6.21, 0.31, 9.44], [-3.53, -2.88, 9.44], [-2.45, -1.29, 9.88], [-4.93, -3.87, 10.69], [-5.93, 3.09, 11.06], [-3.69, -0.51, 11.06], [-3.75, -3.09, 12.42], [-5.99, 0.51, 12.42], [-4.87, -1.29, 12.76], [-7.23, 1.29, 13.62], [-3.47, -0.33, 14.03], [-6.15, 2.91, 14.03], [-6.21, 0.33, 15.21], [-3.53, -2.91, 15.21], [-2.45, -1.29, 15.62], [-4.93, -3.87, 16.48], [-5.93, 3.09, 16.82], [-3.69, -0.51, 16.82], [-3.75, -3.09, 18.2], [-5.99, 0.51, 18.2], [-4.87, -1.29, 18.54], [-7.23, 1.29, 19.4], [-3.47, -0.33, 19.81], [-6.15, 2.91, 19.81], [-6.21, 0.33, 20.99], [-3.53, -2.91, 20.99], [-2.45, -1.29, 21.41], [-4.93, -3.87, 22.27], [-5.93, 3.09, 22.61], [-3.69, -0.51, 22.61], [-3.76, -3.09, 23.99], [-6.01, 0.51, 23.96], [-4.87, -1.28, 24.32], [-7.23, 1.28, 25.16], [-3.47, -0.33, 25.61], [-6.15, 2.88, 25.59], [-6.16, 0.25, 26.7], [-3.49, -2.91, 26.84], [-2.41, -1.29, 27.25], [-4.9, -3.99, 27.94], [-5.88, 3.05, 28.36], [-3.43, -0.24, 28.43], [-2.74, -0.56, 54.78], [-5.0, 2.48, 53.95], [-2.28, 2.08, 53.58], [-8.25, -0.47, 53.4], [-5.14, -3.6, 52.84], [-6.27, 0.66, 52.87], [-2.77, -0.9, 53.14], [-3.63, 3.02, 53.07], [-3.07, -2.61, 52.94], [-4.07, -0.02, 52.4], [-1.28, -0.45, 52.4], [-6.25, -1.6, 51.48], [-3.97, 2.79, 51.39], [-4.24, -3.81, 50.62], [-6.22, 1.0, 50.42], [-2.54, -1.59, 50.09], [-3.95, 0.61, 49.88], [-5.12, 4.51, 49.88], [-6.48, -1.94, 49.81], [-7.55, 1.9, 49.79], [-1.83, 1.53, 49.62], [-7.79, -1.04, 49.13], [-5.04, -1.46, 48.99], [-5.14, 2.45, 48.33], [-7.8, 1.61, 48.11], [-3.18, 0.35, 47.48], [-0.43, -0.07, 47.3], [-6.41, -2.63, 46.89], [-7.84, -0.47, 46.67], [-4.25, -1.69, 46.65], [-5.39, 2.15, 46.66], [-1.75, 0.85, 46.66], [-5.68, 0.47, 46.43], [-1.99, -2.09, 46.01], [-3.95, 2.65, 45.84], [-4.29, -3.77, 45.21], [-2.0, 0.55, 44.99], [-7.05, -0.71, 44.36], [-4.3, -1.13, 44.18], [-5.32, 1.47, 43.76], [-2.03, -1.53, 43.55], [-3.16, 2.41, 43.52], [-4.54, -4.07, 43.53], [-5.61, -0.22, 43.54], [-4.59, 4.57, 43.3], [-5.85, -3.16, 42.89], [-7.82, 1.59, 42.71], [-3.2, 0.33, 42.09], [-5.86, -0.52, 41.86], [-5.96, 3.39, 41.24], [-3.21, 2.97, 41.06], [-9.19, 0.41, 40.64], [-5.9, -2.59, 40.42], [-7.03, 1.35, 40.4], [-3.45, 0.03, 40.41], [-4.52, 3.88, 40.41], [-3.74, -1.65, 40.18], [-4.76, 0.94, 39.76], [-2.01, 0.53, 39.59], [-7.07, -0.73, 38.96], [-4.77, 3.58, 38.74], [-5.11, -2.83, 38.11], [-7.07, 1.9, 37.93], [-3.38, -0.66, 37.52], [-4.81, 1.51, 37.3], [-1.22, 0.29, 37.27], [-7.31, -1.03, 37.29], [-3.67, -2.34, 37.29], [-2.65, 2.45, 37.06], [-8.63, -0.12, 36.64], [-5.88, -0.54, 36.46], [-5.98, 3.37, 35.84], [-3.92, -2.64, 35.61], [-4.01, 1.3, 34.89], [-1.26, 0.86, 34.87], [-7.2, -1.73, 34.28], [-8.63, 0.44, 34.13], [-5.04, -0.83, 34.25], [-6.19, 3.12, 34.15], [-2.54, 1.73, 34.1], [-6.53, 1.44, 33.84], [-2.8, -1.13, 33.53], [-4.77, 3.67, 33.34], [-5.08, -3.03, 32.69], [-2.67, 1.34, 32.43], [-7.89, 0.47, 31.61], [-5.06, 0.0, 32.04], [-6.02, 2.57, 31.28], [-2.85, -0.43, 30.82], [-4.2, 3.75, 30.45], [-5.48, -2.89, 31.02], [-6.28, 0.87, 31.19], [-0.83, 0.72, 30.21], [-6.81, -1.83, 30.88], [-4.09, -2.27, 30.24], [-6.01, 0.49, 29.52]], "largest_force_eV_per_A": 0.078}, "notes_on_the_results": {"warnings": ["AgTcO₄'s bare levels, and so the dipole, are those of its partly filled plane, and may be far from a real surface's. So may the line-up, where the crystals hardly bond."]}, "run_times": ["structure search with the learned potential PET-MAD and D3 (192 atoms): 450 s on 16 vCPUs (AMD EPYC).", "r²SCAN+rVV10 potentials and edges of a bulk crystal in our DFT code, 2 runs (12 atoms): 5 to 7 s each on 16 vCPUs (AMD EPYC).", "HSE06 band edges of a bulk crystal in our DFT code, 2 runs (12 atoms): 8 to 22 s each on 16 vCPUs (AMD EPYC, Intel Xeon).", "r²SCAN+rVV10 relaxation of a slab in our DFT code, 3 runs (96 to 192 atoms): 57 to 187 s each on 16 vCPUs (AMD EPYC, Intel Xeon).", "r²SCAN+rVV10 single point of a slab in our DFT code, 3 runs (96 to 192 atoms): 75 to 340 s each on 16 vCPUs (AMD EPYC, Intel Xeon)."]}